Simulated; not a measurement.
{"formula": "FrBrCl3", "space_group": "P1", "property": "Bader charges", "method": {"name": "r²SCAN+rVV10, with Bader's analysis of the density", "program": "our DFT code", "known_error": "In our tests on over 100 crystals, our DFT code's and VASP's mean charges of an element differed by 0.01 e in the median, and by about 0.3 e at most, in perchlorates, where our DFT code's match a calculation with all the electrons."}, "notes": ["Sites are numbered by element in the order of the structure's list, and are given only where an element's atoms differ by 0.05 e or more.", "A Bader charge is not an oxidation state: in a salt it's usually smaller, and in an alloy it also counts how the atoms share the space.", "Our own script averages the atoms' charges, and gives any maximum of the density on a bond between two like atoms of a non-metal or metalloid to those atoms.", "The values leave out spin–orbit coupling.", "The remaining notes are on the crystal's structure and ground state.", "Nearly all the compounds of Fr from which the hull is built are copies of like elements' compounds, so a missing competing phase is likelier than usual.", "The gap of a halide in r²SCAN+rVV10 is typically 25 to 35% too narrow, by our tests."], "structure": {"cell": {"a": 5.451, "b": 7.295, "c": 9.28, "alpha": 83.1, "beta": 91.35, "gamma": 75.03}, "sites": [["Fr", "1a", 0, 0, 0], ["Fr", "1a", 0.4852, 0.5966, 0.518], ["Br", "1a", 0.2244, 0.2987, 0.2644], ["Br", "1a", 0.4963, 0.0795, 0.6776], ["Cl", "1a", 0.1101, 0.3118, 0.6926], ["Cl", "1a", 0.5027, 0.9864, 0.247], ["Cl", "1a", 0.4959, 0.4764, 0.0458], ["Cl", "1a", 0.6869, 0.6148, 0.8961], ["Cl", "1a", 0.9013, 0.8327, 0.6717], ["Cl", "1a", 0.9652, 0.6147, 0.2754]], "relaxed_in": "r²SCAN+rVV10", "starting_structure": "a guess, made by putting other elements into another crystal's structure, with its cell estimated from like compounds, by learned potentials and a fit to DFT's volumes"}, "values": {"mean_charges_e": {"Fr": 0.9, "Br": 0.12, "Cl": -0.34}, "charges_of_unlike_sites_e": {"Br1": 0.15, "Br2": 0.09, "Cl1": -0.44, "Cl2": -0.48, "Cl3": -0.09, "Cl4": -0.1, "Cl5": -0.47, "Cl6": -0.46}, "mean_basin_volumes_Å3": {"Fr": 42.4, "Br": 32.6, "Cl": 31.6}}, "ground_state": {"method": "r²SCAN+rVV10", "program": "our DFT code", "energy_above_hull_meV_per_atom": 28, "magnetic_order": "none"}, "notes_on_the_results": {"notes": ["The basins leave out 4% of the cell, where the density is under 0.001 electrons per bohr³."]}, "run_times": {"this_property": ["Our DFT code, r²SCAN+rVV10 single point with Bader charges (10 atoms, 120 k-points): 44 s on 16 vCPUs (Intel Xeon)."]}}